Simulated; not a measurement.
{"formula": "Ti5Mn4", "space_group": "P-3m1", "property": "plasma frequency and Fermi velocity", "method": {"name": "r²SCAN", "program": "The DFT code and BoltzTraP2 26.3.1", "known_error": "In our tests on 28 metals, its plasma frequencies missed the measured ones by 13% in the median and were mostly too high, most of all in the magnets Fe and FeSn, at 1.7 and 2.6 times the measured."}, "notes": ["BoltzTraP2 interpolated the bands from 493 irreducible k-points. The sums over the Fermi surface are at 300 K, without spin–orbit coupling. The plasma frequency is Drude's, unscreened. All electrons are taken to have one mean free path λ, which isn't calculated. Correlations that make electrons heavier are left out.", "These are the figures of the magnetic order that is given, and can change much with that order.", "The remaining notes are on the crystal's structure and ground state.", "r²SCAN can give a metal moments that are too large, or that the real one lacks, and can choose the wrong order.", "r²SCAN's large moments on Mn made several metals' volumes over 5% too large in our tests."], "caution": "The crystal's structure or ground state is in some doubt; see the notes after the results.", "values": {"plasma_frequency_eV": 3.05, "rms_fermi_velocity_1e5_m_per_s": 2.5, "resistivity_times_mean_free_path_1e-16_ohm_m2": 15.1, "lowest_plasma_frequency_eV": 2.63, "highest_plasma_frequency_eV": 3.24, "resistivity_times_mean_free_path_along_best_axis_1e-16_ohm_m2": 13.9, "resistivity_times_mean_free_path_along_worst_axis_1e-16_ohm_m2": 18.5, "spin_polarisation_of_current_percent": -3}, "structure": {"cell": {"a": 4.372, "c": 8.039}, "sites": [["Ti", "1a", 0, 0, 0], ["Ti", "2d", "1/3", "2/3", 0.1986], ["Ti", "2d", "1/3", "2/3", 0.5639], ["Mn", "2c", 0, 0, 0.3286], ["Mn", "2d", "1/3", "2/3", 0.8825]], "relaxed_in": "r²SCAN", "starting_structure": "a guess, made by putting other elements into another crystal's structure, and relaxing or resizing it with learned potentials"}, "ground_state": {"method": "r²SCAN", "program": "dft", "energy_above_hull_meV_per_atom": 10, "magnetic_order": "ferrimagnetic", "kind_of_order_is_decided_in_this_method": false}, "notes_on_the_results": {"notes": ["The plasma frequency is 3.24 eV in the ab plane and 2.63 along c, with a root mean square of 3.05.", "The resistivity times λ is 13.9 × 10⁻¹⁶ Ω m² in the ab plane and 18.5 along c, with a harmonic mean of 15.1.", "The mean plasma frequency is 2.13 eV for the majority spin and 2.19 eV for the minority spin, which add in squares. In these sums the two spins have 0.12 and 0.72 states per eV and atom, with root-mean-square velocities of 4.55 and 1.94 × 10⁵ m/s. With one relaxation time, the current's spin polarisation is 3%, in favour of the minority spin.", "The remaining notes are on the crystal's structure and ground state.", "The magnetic order is undecided, since the lowest states are too close to rank with confidence."]}, "run_times": {"this_property": ["r²SCAN single point with band energies, 5 runs (9 atoms, 726 k-points, spin-polarised): from 13 s (bands at 76 k-points) to 26 s (bands at 320 k-points) on 16 vCPUs (AMD EPYC), summing to 1.8 min.", "BoltzTraP2, band interpolation and Boltzmann transport, 3 runs (9 atoms, 14 bands): from 6 s (76 irreducible k-points) to 8 s (493 irreducible k-points) on 4 vCPUs (Intel Xeon), summing to 20 s.", "Together these used 30 vCPU-minutes."]}}